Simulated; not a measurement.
{"property": "wetting of a surface by a metal: the energies of its first pseudomorphic layers", "metal": "Mo", "substrate": "Pd(111)", "series": ["Whole layers on Pd(111), by the metal", "Whole layers of Mo, by the substrate"], "slab": "The slab was cut from the bulk crystal, and its lowest 2 atoms are held. Its cell has 8 atoms.", "method": "Plane-wave PAW DFT, with a dipole correction, a 17×17 k-mesh and 0.15 eV of Gaussian smearing, from which the energies are extrapolated to none. r²SCAN+rVV10 (cutoff 450 eV) chose the structures. PBEsol (420 eV), rev-vdW-DF2 (420 eV) and RPBE (420 eV) relaxed those again wherever they give a value, with no wider search. Each of these has its own lattice constant. In the DFT code each final energy had a search for lower electronic states with collinear spins, which doesn't try every magnetic order. There is no spin–orbit, zero-point or thermal term, and no vibrations were calculated. The free atom is in each method's lowest state, which needn't be the real atom's.", "search": "Each layer has one atom in the face's smallest cell. It was relaxed from each deep hollow of the best stack so far. Each method then relaxed the best again from a shifted start with no symmetry, while the other places may be saddles. The buried layer began as the first, with its atom and the substrate's top one swapped. The face's smallest cell allows nothing with a longer period, such as a slightly denser or looser layer, a dislocation, a ripple, or an alloy or antiferromagnetic order within a layer, any of which could lie lower. The clean face is unreconstructed too, which favours wetting where the real one reconstructs.", "definitions": "A layer's energy is the best stack's with it less the best without it, for each atom, over the unstrained bulk metal. If the first is negative, a whole layer is lower than large islands on this bare surface, so the metal wets it in equilibrium. If it's positive, this pseudomorphic layer alone doesn't wet.", "known_errors": "This method missed our own mark against measurements. In r²SCAN+rVV10 the first layer's sign gave the observed growth in 29 of 35 pairs, and wrongly said 'wets' in 1 and 'does not wet' in 5, while guessing that metals alone are wetted gets 29. Most of the latter misses are cobalt's. Real growth needn't be in equilibrium, and no nitride or carbide was among those pairs. On twelve of their own faces, metals' layers, which should be zero, were within 0.04 eV of it (about 1% of their cohesive energies). The smallest cell can hold a layer that isn't stable. Growing a stack layer by layer can miss a lower one. ", "doubts": ["Some of these results are doubtful; see the notes after them."], "layers'_energies_over_the_bulk_metal_eV": {"layer 1": {"r²SCAN+rVV10": 0.61, "PBEsol": 0.5, "rev-vdW-DF2": 0.53, "RPBE": 0.64}, "layer 2": {"r²SCAN+rVV10": 0.27, "PBEsol": 0.24, "rev-vdW-DF2": 0.22, "RPBE": 0.19}, "layer 3": {"r²SCAN+rVV10": 0.37, "PBEsol": 0.34, "rev-vdW-DF2": 0.32, "RPBE": 0.32}}, "agreement_on_the_sign": {"layer 1": "all 4 methods agree", "layer 2": "all 4 methods agree", "layer 3": "all 4 methods agree"}, "first_layer's_change_of_the_surface_energy_J_per_m2": {"r²SCAN+rVV10": 1.49, "PBEsol": 1.22, "rev-vdW-DF2": 1.27, "RPBE": 1.5}, "first_layer's_binding_against_free_atoms_eV": {"r²SCAN+rVV10": 5.38, "PBEsol": 6.62, "rev-vdW-DF2": 6.23, "RPBE": 5.01}, "first_layer_buried_under_the_substrate's_top_layer_over_lying_on_it_eV": {"r²SCAN+rVV10": -0.81, "PBEsol": -0.86, "rev-vdW-DF2": -0.86, "RPBE": -0.91}, "free_atom's_unpaired_electrons": {"r²SCAN+rVV10": 6.0, "PBEsol": 6.0, "rev-vdW-DF2": 6.0, "RPBE": 6.0}, "bulk_metal_cohesive_energy_eV": {"r²SCAN+rVV10": 5.99, "PBEsol": 7.12, "rev-vdW-DF2": 6.76, "RPBE": 5.65}, "in_r²SCAN+rVV10": {"surface_cell_ang": [[2.751, 0.0], [1.375, 2.382]], "bulk_metal": "bcc, with a = 3.143 Å", "principal_strains_of_the_layers_percent": {"against its own bcc (110)": [7.2, -12.5], "against fcc (111) at the same volume per atom": [-1.8, -1.8]}, "clean_slab": {"work_function_eV": 5.26}, "with 1 layer": {"neighbours_beneath_from_the_first_layer_up": ["3 Pd at 2.68 Å, and straight above Pd at a depth of 6.72 Å"], "top_layer's_other_places_over_this_one_eV": {"3 Pd at 2.68 Å, and straight above Pd at a depth of 4.45 Å": 0.03}, "bader_charges_from_the_first_layer_up_e": [0.29], "Hirshfeld_moments_from_the_first_layer_up_muB": [-0.02], "top_layer's_d_band_centre_within_-10_to_8_eV_of_the_Fermi_level_eV": -0.21, "work_function_eV": 5.49, "atoms_ang": ["Pd 1.376 0.794 2.000", "Pd 2.751 1.588 4.246", "Pd -0.001 0.001 6.485", "Pd 1.373 0.795 8.734", "Pd 2.748 1.590 10.981", "Pd -0.004 0.003 13.234", "Pd 1.370 0.797 15.506", "Pd 2.745 1.592 17.805", "Mo 4.120 2.386 19.958"]}, "with 2 layers": {"neighbours_beneath_from_the_first_layer_up": ["1 Pd at 2.71 Å, 1 Pd at 2.72 Å and 1 Pd at 2.73 Å, and straight above Pd at a depth of 6.77 Å", "1 Mo at 2.55 Å and 1 Mo at 2.88 Å"], "bader_charges_from_the_first_layer_up_e": [0.32, -0.03], "Hirshfeld_moments_from_the_first_layer_up_muB": [-0.01, 0.0], "top_layer's_d_band_centre_within_-10_to_8_eV_of_the_Fermi_level_eV": 0.0, "work_function_eV": 5.08, "atoms_ang": ["Pd 1.376 0.794 2.000", "Pd 2.751 1.588 4.246", "Pd -0.002 -0.002 6.486", "Pd 1.370 0.790 8.734", "Pd 2.743 1.583 10.984", "Pd -0.010 -0.011 13.236", "Pd 1.364 0.782 15.502", "Pd 2.740 1.577 17.801", "Mo 4.103 2.395 20.009", "Mo 6.581 3.454 22.312"]}, "with 3 layers": {"neighbours_beneath_from_the_first_layer_up": ["1 Pd at 2.69 Å, 1 Pd at 2.71 Å and 1 Pd at 2.72 Å, and straight above Pd at a depth of 6.76 Å", "1 Mo at 2.68 Å and 1 Mo at 2.88 Å", "1 Mo at 2.55 Å and 1 Mo at 2.84 Å"], "bader_charges_from_the_first_layer_up_e": [0.28, 0.07, -0.05], "Hirshfeld_moments_from_the_first_layer_up_muB": [-0.01, 0.0, 0.0], "top_layer's_d_band_centre_within_-10_to_8_eV_of_the_Fermi_level_eV": 0.0, "work_function_eV": 5.12, "atoms_ang": ["Pd 1.376 0.794 2.000", "Pd 2.751 1.588 4.246", "Pd 0.001 0.000 6.486", "Pd 1.377 0.795 8.734", "Pd 2.754 1.590 10.983", "Pd 0.004 0.001 13.236", "Pd 1.383 0.796 15.504", "Pd 2.763 1.592 17.809", "Mo 4.148 2.406 20.000", "Mo 6.569 3.567 22.393", "Mo 7.653 3.735 24.690"]}, "with the buried layer": {"top_atoms_ang": ["Pd -0.002 0.001 13.253", "Pd 1.373 0.795 15.554", "Mo 2.748 1.589 17.730", "Pd 5.499 3.178 19.909"]}}, "notes_on_the_results": {"doubts": ["The clean slab is magnetic in r²SCAN+rVV10 and RPBE, which may be an artefact, and the energies there include whatever of that magnetism the metal quenches."]}, "run_times": ["r²SCAN+rVV10 relaxation of a bulk metal in the DFT code, 2 runs (1 atoms): 9 s each on 8 vCPUs (AMD EPYC).", "r²SCAN+rVV10 relaxation of a clean slab (8 atoms): 162 s on 16 vCPUs (AMD EPYC).", "r²SCAN+rVV10 relaxation of whole layers, with the search for lower states, in the DFT code, 10 runs (9 to 11 atoms): 272 to 653 s each on 8 vCPUs (AMD EPYC).", "r²SCAN+rVV10 relaxation of whole layers from a shifted start, with no symmetry, in the DFT code, 4 runs (9 to 11 atoms): 84 to 310 s each on 8 vCPUs (AMD EPYC).", "PBEsol relaxation of a bulk metal in the DFT code, 2 runs (1 atoms): 7 s each on 8 vCPUs (AMD EPYC).", "PBEsol relaxation of a clean slab (8 atoms): 14 s on 16 vCPUs (AMD EPYC).", "PBEsol relaxation of whole layers, with the search for lower states, in the DFT code, 4 runs (9 to 11 atoms): 123 to 278 s each on 8 vCPUs (AMD EPYC).", "PBEsol relaxation of whole layers from a shifted start, with no symmetry, in the DFT code, 4 runs (9 to 11 atoms): 29 to 87 s each on 8 vCPUs (AMD EPYC).", "rev-vdW-DF2 relaxation of a bulk metal in the DFT code, 2 runs (1 atoms): 7 to 9 s each on 8 vCPUs (AMD EPYC).", "rev-vdW-DF2 relaxation of a clean slab (8 atoms): 10 s on 16 vCPUs (AMD EPYC).", "rev-vdW-DF2 relaxation of whole layers, with the search for lower states, in the DFT code, 4 runs (9 to 11 atoms): 174 to 387 s each on 8 vCPUs (AMD EPYC).", "rev-vdW-DF2 relaxation of whole layers from a shifted start, with no symmetry, in the DFT code, 4 runs (9 to 11 atoms): 62 to 300 s each on 8 vCPUs (AMD EPYC).", "RPBE relaxation of a bulk metal in the DFT code, 2 runs (1 atoms): 7 to 12 s each on 8 vCPUs (AMD EPYC).", "RPBE relaxation of a clean slab (8 atoms): 8 s on 16 vCPUs (AMD EPYC).", "RPBE relaxation of whole layers, with the search for lower states, in the DFT code, 4 runs (9 to 11 atoms): 163 to 247 s each on 8 vCPUs (AMD EPYC).", "RPBE relaxation of whole layers from a shifted start, with no symmetry, in the DFT code, 4 runs (9 to 11 atoms): 85 to 188 s each on 8 vCPUs (AMD EPYC).", "r²SCAN+rVV10 single point of a clean slab, with the search for lower states, in the DFT code (8 atoms): 124 s on 16 vCPUs (AMD EPYC).", "r²SCAN+rVV10 states of a free atom in the DFT code (1 atoms): 25 s on 8 vCPUs (AMD EPYC).", "PBEsol single point of a clean slab, with the search for lower states, in the DFT code (8 atoms): 56 s on 16 vCPUs (AMD EPYC).", "PBEsol states of a free atom in the DFT code (1 atoms): 10 s on 8 vCPUs (AMD EPYC).", "rev-vdW-DF2 single point of a clean slab, with the search for lower states, in the DFT code (8 atoms): 54 s on 16 vCPUs (AMD EPYC).", "rev-vdW-DF2 states of a free atom in the DFT code (1 atoms): 18 s on 8 vCPUs (AMD EPYC).", "RPBE single point of a clean slab, with the search for lower states, in the DFT code (8 atoms): 65 s on 16 vCPUs (AMD EPYC).", "RPBE states of a free atom in the DFT code (1 atoms): 9 s on 8 vCPUs (AMD EPYC)."]}